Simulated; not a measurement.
{"material": "P6₃mc ZnO(11-20) on I4₁/amd TiO₂(112)", "family": "junctions of semiconductors and insulators", "design": {"substrate": "TiO2 I4_1/amd", "film": "ZnO", "fit": 1}, "method": "One abrupt interface between two stoichiometric slabs in vacuum, at 0 K, with the film strained to the substrate. Indices are on the axes of each space group's standard setting. Each crystal was relaxed beforehand in r²SCAN+rVV10 in VASP. The learned potential PET-MAD ranked its faces and endings, and with D3 chose the arrangement, and but for magnetic metals and some other magnets set the film's thinning and inner displacements and each slab's far face, which DFT holds as they are. r²SCAN+rVV10 in our DFT code (PAW, 480 eV, dipole correction) relaxed up to 6 Å on each side of the interface, and the same atoms of each slab alone, for up to three pairs of endings. The values are those of the pair with the highest work of separation less the cost of its two cuts, which is the potential's less what the bare slabs gain in DFT. Band edges are those of the unstrained bulk crystals in HSE06, plus any spin–orbit shift from r²SCAN in VASP, lined up by the atoms' potentials in each slab's middle, and followed to the interface along any field there.", "check_against_measurements": {"summary": "The valence offsets were compared with published measurements on 103 pairs, whatever face was measured, and the conduction offsets on 40, many of them derived from measured gaps. They were 0.91 and 0.93 eV off (root mean square). Half of the valence offsets were within 0.38 eV, but 19 missed by over 1 eV, and the worst by 3.9 eV. Sorted afterwards, those with a face that is said to be made neutral by a partly filled plane, or with a warning of a field, did no better than predicting no change, and those with a gap of over 6 eV were about 1.2 eV off. The work and the dipole are unchecked. About a fifth of the library was added after this comparison: most of its magnets, ordered alloys and semimetals, every crystal of over 24 atoms, and those with Pr, Nd or a noble gas.", "properties": {"valence offset": {"bar": "missed, with a mean error in a change of 0.92 eV, against a bar of 0.35 and 1.76 for predicting no change", "least_change_taken_as_resolved": "0.95 eV"}, "conduction offset": {"bar": "missed, with a mean error in a change of 0.70 eV, against a bar of 0.35 and 1.42 for predicting no change", "least_change_taken_as_resolved": "0.95 eV"}}}, "known_limit": "Our DFT code often warns that a k-mesh, which is shifted off Γ, lacks the crystal's symmetry. For 107 bulk crystals with that warning, the HSE06 gaps were within 0.1 eV of VASP's. Its effect on the slabs is untested.", "warnings": ["Nothing tests how far the two crystals would react in time, or whether this interface could be grown. Other faces, endings or oxygen contents can give very different values."], "substrate": {"formula": "TiO2", "space_group": "I4_1/amd", "lattice_lengths_A": [3.785, 3.785, 9.516], "face": "(112)", "cells_in_the_ending": 1, "outer_planes_before_relaxing": "O₂, Ti₂ at 1.0 Å, O₂ at 1.9 Å, O₂ at 2.3 Å", "on_the_relaxed_bare_face": "each element's outermost atom lies at a depth of 0.0 Å for O and 1.0 Å for Ti", "hse06_gap_eV": 3.59, "r2scan_rvv10_gap_without_spin_orbit_coupling_eV": 2.48, "spin_orbit_coupling_included": false, "bare_ionisation_energy_eV": 8.77, "bare_electron_affinity_eV": 5.17}, "film": {"formula": "ZnO", "space_group": "P6_3mc", "lattice_lengths_A": [3.232, 3.232, 5.202], "face": "(11-20)", "cells_in_the_ending": 1, "outer_planes_before_relaxing": "Zn₂O₂, Zn₂O₂ at 1.6 Å", "on_the_relaxed_bare_face": "each element's outermost atom lies at a depth of 0.0 Å for O and 0.2 Å for Zn", "note": "The lattice lengths are the unstrained crystal's, and the bare levels the strained film's.", "hse06_gap_eV": 2.52, "r2scan_rvv10_gap_without_spin_orbit_coupling_eV": 1.19, "spin_orbit_coupling_included": true, "bare_ionisation_energy_eV": 7.16, "bare_electron_affinity_eV": 4.63}, "fit": "1 cell of ZnO(11-20) on 1 of TiO₂(112), with [0001] along [1-10], in 29.2 Å² and 104 atoms; the film is strained by +2.9% and −2.5% in the plane and +0.0% along its normal", "values": {"valence_offset_eV": 0.35, "conduction_offset_eV": -0.72, "work_of_separation_J_per_m2": 1.57, "shortest_distance_across_A": 1.9, "interface_dipole_eV": -1.26, "alignment": "straddling (type I), with the lower conduction edge in ZnO and the higher valence edge in ZnO"}, "standard_errors": {}, "definitions": {"valence_offset_eV": "The film's valence edge less the substrate's.", "conduction_offset_eV": "The film's conduction edge less the substrate's.", "work_of_separation_J_per_m2": "The energy to part the interface into two relaxed slabs, with the film still strained.", "shortest_distance_across_A": "The shortest distance between an atom of the substrate and one of the film.", "interface_dipole_eV": "How far joining raises the film's levels against the substrate's, from where a common vacuum level puts them."}, "search": ["the learned potential PET-MAD, with D3's dispersion, relaxed 32 placings, and has a work of separation of 1.61 J/m² for this one", "TiO₂ ends, before relaxing and in one cell of its face, in O₂, Ti₂ at 1.0 Å, O₂ at 1.9 Å, O₂ at 2.3 Å", "ZnO ends, before relaxing and in one cell of its face, in Zn₂O₂, Zn₂O₂ at 1.6 Å"], "other_endings": [], "bonding": "shortest distance across 1.90 Å (Zn–O, the film's atom first); contacts within 1.17 times their covalent radii and 0.7 Å of both atoms' shortest: Zn–O 6.8 per nm² at 1.90–1.93 Å, O–Ti 6.8 per nm² at 2.09–2.20 Å", "structure": {"cell_A": [[5.353, 0.0, 0.0], [0.0, 5.459, 0.0], [0.0, 0.0, 53.76]], "symbols": "O O Ti Ti O O O O Ti Ti O O O O Ti Ti O O O O Ti Ti O O O O Ti Ti O O O O Ti Ti O O O O Ti Ti O O O O Ti Ti O O Zn Zn O O Zn Zn O O Zn Zn O O Zn Zn O O Zn Zn O O Zn Zn O O Zn Zn O O Zn Zn O O Zn Zn O O Zn Zn O O Zn Zn O O Zn Zn O O Zn Zn O O Zn Zn O O", "substrate_atoms": 48, "positions_from_the_learned_potential_A": [[4.09, 4.95, 6.81], [5.28, 2.22, 6.81], [4.23, 1.0, 7.8], [5.14, 3.73, 7.8], [0.07, 0.15, 8.79], [3.95, 2.88, 8.79], [1.33, 3.52, 9.05], [2.68, 0.79, 9.05], [1.42, 5.18, 10.08], [2.59, 2.45, 10.08], [2.69, 4.19, 11.05], [1.33, 1.46, 11.05], [3.99, 2.12, 11.43], [0.02, 4.85, 11.43], [4.01, 3.83, 12.39], [5.35, 1.1, 12.39], [5.35, 2.83, 13.36], [4.01, 0.1, 13.36], [1.34, 0.79, 13.75], [2.68, 3.52, 13.75], [1.34, 2.52, 14.72], [2.68, 5.25, 14.72], [2.68, 1.52, 15.7], [1.34, 4.25, 15.7], [4.01, 4.94, 16.08], [5.35, 2.21, 16.08], [4.01, 1.21, 17.06], [5.35, 3.94, 17.06], [5.35, 0.21, 18.03], [4.01, 2.94, 18.03], [1.34, 3.62, 18.42], [2.68, 0.9, 18.42], [1.34, 5.35, 19.39], [2.68, 2.62, 19.39], [2.73, 4.36, 20.29], [1.33, 1.63, 20.36], [3.99, 2.28, 20.78], [0.01, 5.04, 20.75], [4.03, 4.02, 21.71], [0.01, 1.3, 21.74], [5.28, 3.01, 22.75], [4.18, 0.22, 22.81], [1.33, 1.04, 23.07], [2.55, 3.94, 22.87], [1.42, 2.89, 24.0], [2.69, 0.16, 23.99], [3.05, 2.03, 24.44], [1.28, 4.52, 24.87], [5.31, 3.13, 46.71], [2.63, 4.5, 46.71], [3.49, 2.86, 46.95], [0.81, 4.78, 46.95], [0.1, 0.22, 45.38], [2.78, 1.96, 45.38], [3.48, 0.13, 45.34], [0.81, 2.04, 45.34], [0.09, 2.91, 43.7], [2.77, 4.71, 43.71], [3.47, 2.87, 43.74], [0.79, 4.76, 43.74], [0.11, 0.16, 42.12], [2.78, 2.0, 42.12], [3.48, 0.16, 42.12], [0.8, 2.01, 42.12], [0.11, 2.89, 40.5], [2.78, 4.73, 40.5], [3.48, 2.89, 40.5], [0.8, 4.74, 40.5], [0.11, 0.16, 38.88], [2.78, 2.0, 38.88], [3.48, 0.16, 38.88], [0.8, 2.01, 38.88], [0.11, 2.89, 37.27], [2.78, 4.73, 37.27], [3.48, 2.89, 37.27], [0.8, 4.74, 37.27], [0.11, 0.16, 35.65], [2.78, 2.0, 35.65], [3.48, 0.16, 35.65], [0.8, 2.01, 35.65], [0.11, 2.89, 34.03], [2.78, 4.73, 34.03], [3.48, 2.89, 34.03], [0.8, 4.74, 34.03], [0.11, 0.16, 32.42], [2.78, 2.0, 32.42], [3.48, 0.16, 32.42], [0.8, 2.01, 32.42], [0.12, 2.9, 30.8], [2.78, 4.73, 30.8], [3.49, 2.9, 30.83], [0.81, 4.74, 30.81], [0.09, 0.17, 29.21], [2.77, 1.97, 29.28], [3.47, 0.13, 29.16], [0.81, 2.01, 29.17], [0.16, 2.9, 27.51], [2.77, 4.67, 27.54], [3.53, 2.87, 27.69], [0.8, 4.75, 27.62], [0.11, 0.15, 25.95], [2.81, 1.82, 26.32], [3.53, 5.44, 25.88], [0.82, 1.99, 25.89]], "relaxed_positions_A": [[4.09, 4.95, 6.81], [5.28, 2.22, 6.81], [4.23, 1.0, 7.8], [5.14, 3.73, 7.8], [0.07, 0.15, 8.79], [3.95, 2.88, 8.79], [1.33, 3.52, 9.05], [2.68, 0.79, 9.05], [1.42, 5.18, 10.08], [2.59, 2.45, 10.08], [2.69, 4.19, 11.05], [1.33, 1.46, 11.05], [3.99, 2.12, 11.43], [0.02, 4.85, 11.43], [4.01, 3.83, 12.39], [5.35, 1.1, 12.39], [5.35, 2.83, 13.36], [4.01, 0.1, 13.36], [1.34, 0.79, 13.75], [2.68, 3.52, 13.75], [1.34, 2.52, 14.72], [2.68, 5.25, 14.72], [2.68, 1.52, 15.7], [1.34, 4.25, 15.7], [4.01, 4.94, 16.08], [5.35, 2.21, 16.08], [4.01, 1.21, 17.06], [5.35, 3.94, 17.06], [5.35, 0.21, 18.03], [4.01, 2.94, 18.03], [1.34, 3.62, 18.42], [2.68, 0.9, 18.42], [1.34, 5.35, 19.39], [2.68, 2.62, 19.39], [2.73, 4.37, 20.3], [1.33, 1.63, 20.37], [3.99, 2.28, 20.79], [0.01, 5.04, 20.76], [4.03, 4.04, 21.71], [0.01, 1.32, 21.74], [5.27, 3.01, 22.76], [4.17, 0.23, 22.81], [1.34, 1.05, 23.08], [2.54, 3.93, 22.89], [1.43, 2.89, 24.0], [2.68, 0.16, 24.0], [3.04, 2.02, 24.46], [1.28, 4.52, 24.88], [5.29, 3.13, 46.73], [2.61, 4.51, 46.73], [3.47, 2.86, 46.97], [0.79, 4.78, 46.97], [0.09, 0.22, 45.4], [2.76, 1.96, 45.4], [3.47, 0.13, 45.36], [0.79, 2.04, 45.36], [0.08, 2.92, 43.72], [2.75, 4.72, 43.73], [3.45, 2.88, 43.76], [0.78, 4.76, 43.76], [0.09, 0.17, 42.14], [2.77, 2.0, 42.14], [3.46, 0.16, 42.14], [0.79, 2.01, 42.14], [0.09, 2.9, 40.52], [2.77, 4.73, 40.52], [3.46, 2.89, 40.52], [0.79, 4.74, 40.52], [0.09, 0.17, 38.9], [2.77, 2.0, 38.9], [3.46, 0.16, 38.9], [0.79, 2.01, 38.9], [0.09, 2.9, 37.29], [2.77, 4.73, 37.29], [3.46, 2.89, 37.29], [0.79, 4.74, 37.29], [0.09, 0.17, 35.67], [2.77, 2.0, 35.67], [3.46, 0.16, 35.67], [0.79, 2.01, 35.67], [0.09, 2.9, 34.05], [2.77, 4.73, 34.05], [3.46, 2.89, 34.05], [0.79, 4.74, 34.05], [0.09, 0.17, 32.44], [2.77, 2.0, 32.44], [3.46, 0.16, 32.44], [0.79, 2.01, 32.44], [0.11, 2.9, 30.81], [2.77, 4.73, 30.82], [3.48, 2.9, 30.85], [0.8, 4.74, 30.83], [0.08, 0.18, 29.22], [2.76, 1.97, 29.3], [3.46, 0.14, 29.18], [0.8, 2.02, 29.19], [0.16, 2.91, 27.52], [2.76, 4.67, 27.55], [3.53, 2.87, 27.72], [0.8, 4.75, 27.64], [0.11, 0.16, 25.96], [2.81, 1.83, 26.34], [3.53, 5.44, 25.9], [0.82, 1.99, 25.91]], "largest_force_eV_per_A": 0.01}, "run_times": ["structure search with the learned potential PET-MAD and D3 (104 atoms): 231 s on 16 vCPUs (AMD EPYC).", "r²SCAN+rVV10 potentials and edges of a bulk crystal in our DFT code, 2 runs (4 to 6 atoms): 4 to 7 s each on 16 vCPUs (AMD EPYC, Intel Xeon).", "HSE06 band edges of a bulk crystal in our DFT code, 2 runs (4 to 6 atoms): 8 to 13 s each on 16 vCPUs (AMD EPYC, Intel Xeon).", "r²SCAN+rVV10 relaxation of a slab in our DFT code, 3 runs (48 to 104 atoms): 25 to 211 s each on 16 vCPUs (AMD EPYC).", "r²SCAN+rVV10 single point of a slab in our DFT code, 3 runs (48 to 104 atoms): 17 to 86 s each on 16 vCPUs (AMD EPYC)."]}